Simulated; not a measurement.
{"series": "Single impacts of H at 25 eV on a monolayer of WSe₂, along the normal", "what_changes": "the aim", "about": "These values are gathered from the members' own records, and the series may have further members that aren't given here. A pair of members is compared in the methods that have both. The methods disagree on it if two put it in opposite orders, each by more than any stated margin, and it's otherwise too close to tell if one is within that margin. Signs are counted likewise. A percentage is null where the mean size is within the margin. Agreement between methods doesn't show that they're right.", "quantities": [{"quantity": "the share of its energy that the projectile takes away, in %", "methods_and_checks": ["Each value is from one trajectory of a neutral atom into a slab at rest, by Born–Oppenheimer dynamics in VASP in the functional that is named. It hasn't been checked against measurements. The periodic cells are small, which can change what leaves and the damage. Such cells were tested against much larger ones with Ar, on a learned potential. Where either cell lost an atom off its top, both lost as many in about 70%. The counts of broken bonds differed by 28% of their mean. Bonds are judged by distance."], "members": [{"member": "a point 0.1 Å from the highest W atom", "note": "In r²SCAN: The H is reflected, and keeps 24.46 eV (97.9% of its energy). Nothing else leaves within 76 fs. No bond is left broken or new.", "r²SCAN": 97.9}, {"member": "point 1 of an evenly scattered sequence", "note": "In r²SCAN: The H is reflected, and keeps 23.28 eV (93.1% of its energy). Nothing else leaves within 80 fs. No bond is left broken or new. Its own record lists a doubt.", "r²SCAN": 93.1}]}, {"quantity": "the projectile's greatest depth beneath the host's highest atom, in Å", "methods_and_checks": ["Each value is from one trajectory of a neutral atom into a slab at rest, by Born–Oppenheimer dynamics in VASP in the functional that is named. It hasn't been checked against measurements."], "members": [{"member": "a point 0.1 Å from the highest W atom", "r²SCAN": 0.85}, {"member": "point 1 of an evenly scattered sequence", "note": "Its own record lists a doubt.", "r²SCAN": -0.21}]}, {"quantity": "the greatest kinetic energy of any of the slab's atoms, in eV", "methods_and_checks": ["Each value is from one trajectory of a neutral atom into a slab at rest, by Born–Oppenheimer dynamics in VASP in the functional that is named. It hasn't been checked against measurements."], "members": [{"member": "a point 0.1 Å from the highest W atom", "r²SCAN": 0.54}, {"member": "point 1 of an evenly scattered sequence", "note": "Its own record lists a doubt.", "r²SCAN": 1.12}]}, {"quantity": "the potential energy at the step with the greatest force on the projectile, in eV", "methods_and_checks": ["Single points in VASP on structures from one r²SCAN trajectory for each member, counted from the slab at rest and the projectile far away. All the methods share those structures, and what an impact leaves is partly chance, so their agreement doesn't make a jump between members a trend. No such energy has been checked against a measurement."], "members": [{"member": "a point 0.1 Å from the highest W atom", "r²SCAN": 24.67, "r²SCAN+rVV10": 24.65, "PBEsol": 24.63, "RPBE": 25.13}, {"member": "point 1 of an evenly scattered sequence", "note": "Its own record lists a doubt.", "r²SCAN": 23.42, "r²SCAN+rVV10": 23.4, "PBEsol": 23.52, "RPBE": 23.92, "HSE06": 23.59}], "agreement": {"margin": 0.2, "all methods": {"on_each_member's_sign": {"agree": 2, "disagree": 0}, "on_each_pair's_order": {"agree": 1, "disagree": 0}}, "r²SCAN+rVV10 against r²SCAN": {"on_each_member's_sign": {"agree": 2, "disagree": 0}, "on_each_pair's_order": {"agree": 1, "disagree": 0}, "mean_difference": -0.02, "mean_absolute_difference_as_percent_of_the_mean_size": 0.1, "mean_absolute_difference_in_changes_between_members_as_percent_of_their_mean_size": 0.0}, "PBEsol against r²SCAN": {"on_each_member's_sign": {"agree": 2, "disagree": 0}, "on_each_pair's_order": {"agree": 1, "disagree": 0}, "mean_difference": 0.03, "mean_absolute_difference_as_percent_of_the_mean_size": 0.3, "mean_absolute_difference_in_changes_between_members_as_percent_of_their_mean_size": 11.2}, "RPBE against r²SCAN": {"on_each_member's_sign": {"agree": 2, "disagree": 0}, "on_each_pair's_order": {"agree": 1, "disagree": 0}, "mean_difference": 0.48, "mean_absolute_difference_as_percent_of_the_mean_size": 2.0, "mean_absolute_difference_in_changes_between_members_as_percent_of_their_mean_size": 3.2}}}]}